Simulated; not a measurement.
{"film": "amorphous In–Ga–Zn oxide (In:Ga:Zn = 3:2:1)", "defect": "one added F", "series": "Added F atoms in amorphous In–Ga–Zn oxide (In:Ga:Zn = 3:2:1), from site to site", "method": "Plane-wave PAW DFT in our DFT code, at the one k-point (¼, ¼, ¼) and at the film's own fixed lattice. r²SCAN found the structures, with the middle of a smooth cutoff at 330 eV in the searches and then at 540 eV. HSE06, DD-PBE0 and HISS are single points at those structures, at 510 eV. DD-PBE0 has 1/ε∞ = 0.267 of exact exchange, by the film's calculated ε∞, and HISS is a double range-separated hybrid. An even number of electrons was relaxed without spin, and then tested for a lower magnetic state in r²SCAN, but not in the hybrids. \"HSE06, relaxed\" is no single point, but has each structure converged again in HSE06. At each charge DFT relaxed starting structures about the site. Where a first round of those gave a form of the wanted sort, with an even number of electrons, a learned potential proposed more. The lowest form of that sort was taken, which needn't be the lowest in the cell. Where hops were searched, it then settled, step by step, into any lower minimum that it reaches with its charge kept, either over less than 0.2 eV or, if that minimum is no hop away, by a way no higher than its lowest hop. The film wasn't annealed about it. Only the ion F⁻ was searched, between the film's atoms or in the place of an O that it pushes out. The first starts lay within about 3.5 Å of the chosen O, and were followed wherever they relaxed to. A hop moves the defect by over 1.5 Å, or changes which anions are bonded to each other. It keeps its charge all the way, and in r²SCAN has a barrier back of at least 0.15 eV. Ways on which the charge leaves for a band weren't aimed at, and don't count. A move of under 2.5 Å counts only if the ion both loses a metal and gains one. Changing places with an O was hardly searched. A hop may only cross the void that it's in, and leaving that can take several times as much, so the lowest doesn't show how mobile it is. A hop's barrier is r²SCAN's highest saddle over the start, with no zero-point energy or correction for images. Where it has several, those within 0.1 eV of that one were tested too, and some lower ones, as where its prefactor is large. Its rate adds the waiting time over any of them that lengthens the wait by a quarter or more in some method. An untested one may still be the slowest. A rate is along that one way, and counts no time in any minimum but the start. A hop's end may fall further. A single hop may be undone, so these aren't the activation energies of diffusion. Climbing-image nudged elastic bands (NEBs) ran towards the likeliest neighbouring minima. A saddle was sought at each hump, and any that converged was relaxed down both sides, until saddles, or NEBs with no hump, joined the two ends, or a few rounds had run. The lowest hops found are given, with each sort of end in turn. Rates are from harmonic transition-state theory with quantum modes and no thermal expansion, times Skodje and Truhlar's tunnelling factor for a parabolic barrier. A prefactor is one saddle's rate divided by exp(−barrier/kT), so it includes the zero-point energy, which the barrier leaves out. Every method's rate has r²SCAN's prefactor, in which any other mode within 15 cm⁻¹ of zero counts as 15. The modes are the whole cell's, at the lower cutoff. Structures and charges are r²SCAN's. A way that was still unjoined after a few rounds of NEBs was dropped, unless those put it under every joined hop, in which case more were run. In, Ga and Zn count as bonded to O, F or N within 2.65, 2.35 and 2.5 Å, and to Cl within 0.35 more. Two anions are bonded within 2.1 Å, or 2.3 with Cl. A metal's count of O leaves out an added O₂. Its bond to O is broken or made if it passes that length by 0.15 Å on both sides.", "film's_making": "The film is modelled by 8 cubic, periodic and stoichiometric cells of 174 atoms, with no surface and no hydrogen of their own. A learned potential cooled each from a melt, at 10 K/ps from 1,900 to 700 K, at no pressure. r²SCAN relaxed the cells to zero pressure, though a cube keeps a shear stress of about 1 GPa, and aged them: it put a vacancy (neutral, and +2) or a proton at each O, or a hydride beside each metal atom, relaxed, undid that and relaxed again, and kept any form that was over 0.04 eV lower with no O–O or metal–metal bond. A wider search can still find lower ones. A sputtered or ALD film isn't made so, and its structure may differ.", "known_errors": "At 14 sites of seven such defects in two compositions, r²SCAN's search was repeated with about twice the starts and paths. Two, of F and Cl in an O's place, found lower starts and hadn't ended. Of the others' 14 lowest barriers, eight stayed within 0.05 eV, and six fell, by 3 to 23%, so a lower hop is often missed. Converged again in cells four times as large, in r²SCAN at the lower cutoff, 13 barriers moved by 0.06 eV (root mean square; 4% of their mean), and one of them by about 20%. Another, which moves 26 atoms, didn't converge there. At the same structures, 94 r²SCAN barriers, none of them O₂'s, differed in VASP by 0.05 eV (root mean square; 4% of their mean), and the oxide ion's by 9%. Against the RPA at the same structures, 131 barriers of F, Cl, N₂ and the oxide ion differed by 8% in r²SCAN, 4% in HSE06, 5% in DD-PBE0 and 14% in HISS (root mean squares, over their mean of 1.3 eV). These defects' prefactors weren't tested, and nor was the harmonic approximation.", "lab_check": "We know of no measured barrier or rate that is surely this defect's, so these values are unchecked.", "cell": {"atoms": "In36 Ga24 Zn12 O102", "side_Å": 13.07, "film's_density_g/cm³": 6.15}, "site": "cell 1, site 159, an O that was chosen at random, apart from its cell's others", "charges": [{"charge": "−1", "start": {"it_is": "a fluoride ion", "its_anions": [{"atom": "F", "its_metals_(and_how_many_O_each_has)": "In at 2.07 Å (4 O), Zn at 2.11 Å (5 O)", "Bader_charge_e": -0.79}]}, "search": "42 relaxations at neighbouring places, 39 NEBs and 46 saddles, some of which may be the same", "hops": [{"hop": "F moves to another place", "its_move_Å": 2.73, "its_metals": {"kept": "none", "lost": "InZn", "gained": "InGa2"}, "saddles_on_the_way": 1, "film's_change": {"furthest_move": "F by 2.73 Å", "move_over_0.5_Å": "1 F and 1 O"}, "saddle": {"its_unstable_mode_moves_most": "F", "its_anions": [{"atom": "F", "its_metals_(and_how_many_O_each_has)": "Ga at 1.97 Å (4 O), In at 2.58 Å (6 O), In at 2.59 Å (4 O)", "Bader_charge_e": -0.81}], "atoms_within_3.5_Å_of_the_moving_F_xyz": "F 0.00 0.00 0.00; Ga 0.09 -0.06 -1.97; O 0.11 0.35 2.37; O -0.28 1.73 -1.75; O 1.25 -1.51 -1.53; In -2.06 0.54 1.47; In 0.57 2.18 1.28; O -1.63 -0.78 -2.03; Ga 0.71 -2.67 -0.08; O -1.37 2.38 0.82; Zn 2.84 -0.67 -0.62; O 2.18 -1.84 1.04; O -0.15 -2.87 1.52; In 0.94 -1.59 2.76; O -2.84 -1.32 1.46", "imaginary_wavenumber_cm⁻¹": 128}, "end": {"it_is": "a fluoride ion", "its_anions": [{"atom": "F", "its_metals_(and_how_many_O_each_has)": "Ga at 2.08 Å (5 O), In at 2.28 Å (5 O), Ga at 2.30 Å (4 O)", "Bader_charge_e": -0.81}]}, "end_over_the_start_eV": {"r²SCAN": 0.51, "HSE06": 0.61, "DD-PBE0": 0.62, "HISS": 0.72, "HSE06, relaxed": 0.59}, "barrier_eV": {"r²SCAN": 0.87, "HSE06": 0.91, "DD-PBE0": 0.92, "HISS": 0.96, "HSE06, relaxed": 0.93}, "barrier's_range_across_methods": {"eV": 0.09, "percent_of_their_mean": 10}, "zero-point_change_eV": 0.01, "rates": {"100 °C": {"prefactor_THz": 0.8, "log10_of_the_rate_per_second": {"r²SCAN": 0.1, "HSE06": -0.5, "DD-PBE0": -0.5, "HISS": -1.1, "HSE06, relaxed": -0.7}, "range_in_decades": 1.2}, "250 °C": {"prefactor_THz": 0.85, "log10_of_the_rate_per_second": {"r²SCAN": 3.5, "HSE06": 3.1, "DD-PBE0": 3.1, "HISS": 2.6, "HSE06, relaxed": 3.0}, "range_in_decades": 0.9}, "400 °C": {"prefactor_THz": 0.87, "log10_of_the_rate_per_second": {"r²SCAN": 5.4, "HSE06": 5.1, "DD-PBE0": 5.0, "HISS": 4.7, "HSE06, relaxed": 5.0}, "range_in_decades": 0.7}}}, {"hop": "F moves to another place", "its_move_Å": 5.95, "its_metals": {"kept": "none", "lost": "InZn", "gained": "In2Zn"}, "saddles_on_the_way": 2, "film's_change": {"furthest_move": "F by 5.95 Å", "move_over_0.5_Å": "1 F, 1 O and 1 Zn", "bonds_broken": "1 In–O and 1 Zn–O", "bonds_made": "1 Zn–O"}, "saddle": {"its_unstable_mode_moves_most": "F", "its_anions": [{"atom": "F", "its_metals_(and_how_many_O_each_has)": "Ga at 1.99 Å (4 O), In at 2.09 Å (5 O)", "Bader_charge_e": -0.81}], "atoms_within_3.5_Å_of_the_moving_F_xyz": "F 0.00 0.00 0.00; Ga -1.13 1.45 0.75; In 1.34 -1.57 -0.35; O -0.82 -2.28 -0.02; O 1.51 1.25 -1.60; Ga -1.36 -1.45 1.59; O -1.69 1.62 -1.02; O 0.46 2.25 1.25; O -1.65 0.28 2.08; O 2.12 -1.02 1.50; Ga 1.64 2.61 -0.18; In -0.31 1.91 -2.54", "imaginary_wavenumber_cm⁻¹": 49}, "end": {"it_is": "a fluoride ion", "its_anions": [{"atom": "F", "its_metals_(and_how_many_O_each_has)": "Zn at 2.05 Å (4 O), In at 2.39 Å (5 O), In at 2.45 Å (6 O)", "Bader_charge_e": -0.82}]}, "end_over_the_start_eV": {"r²SCAN": 0.27, "HSE06": 0.31, "DD-PBE0": 0.31, "HISS": 0.3, "HSE06, relaxed": 0.32}, "barrier_eV": {"r²SCAN": 1.11, "HSE06": 1.1, "DD-PBE0": 1.09, "HISS": 1.06, "HSE06, relaxed": 1.11}, "barrier's_range_across_methods": {"eV": 0.05, "percent_of_their_mean": 5}, "zero-point_change_eV": 0.03, "other_saddles_that_slow_it": [{"over_r²SCAN's_highest_eV": {"r²SCAN": -0.14, "HSE06": -0.1, "DD-PBE0": -0.07, "HISS": 0.08}, "imaginary_wavenumber_cm⁻¹": 56, "zero-point_change_eV": -0.01, "prefactor_THz": {"100 °C": 6.6, "250 °C": 6.5, "400 °C": 6.4}}], "rates": {"100 °C": {"prefactor_THz": 0.31, "log10_of_the_rate_per_second": {"r²SCAN": -3.6, "HSE06": -3.4, "DD-PBE0": -3.3, "HISS": -3.0, "HSE06, relaxed": -3.4}, "range_in_decades": 0.5}, "250 °C": {"prefactor_THz": 0.37, "log10_of_the_rate_per_second": {"r²SCAN": 0.8, "HSE06": 1.0, "DD-PBE0": 1.0, "HISS": 1.2, "HSE06, relaxed": 0.9}, "range_in_decades": 0.4}, "400 °C": {"prefactor_THz": 0.4, "log10_of_the_rate_per_second": {"r²SCAN": 3.3, "HSE06": 3.3, "DD-PBE0": 3.4, "HISS": 3.6, "HSE06, relaxed": 3.3}, "range_in_decades": 0.3}}, "notes": ["Its rates count the other saddle given too, while the barrier and the prefactor beside them are those of r²SCAN's highest alone. A height over it is from single points at both saddles, as the search left them, with spin tested only at a narrow gap. Relaxed HSE06 takes HSE06's."]}], "barriers_of_the_other_hops_that_were_found,_in_r²SCAN_at_the_lower_cutoff_eV": [1.45, 1.59, 1.7, 2.0, 2.22, 2.32, 2.38, 2.49], "notes": ["It also shifts to and from a neighbouring place, over less than 0.2 eV and with too low a barrier back to count as a hop.", "r²SCAN's search also met a minimum 0.15 eV under the start, with the defect 6.2 Å away and 4 of the atoms moved by over 0.5 Å."]}], "note_on_the_runs": "A run of rough relaxations has up to four, with the time of all and the steps of the longest.", "run_times": ["rough r²SCAN relaxations of a search, in our DFT code, 12 runs (175 atoms): 146 to 1,411 s each on 4 vCPUs (AMD EPYC, AMD EPYC 9755, Intel Xeon).", "rough r²SCAN bands, with their saddles and descents, in our DFT code, 39 runs (175 atoms): 282 to 4,835 s each on 4 vCPUs (AMD EPYC, AMD EPYC 9755, Intel Xeon).", "r²SCAN saddle search and single point, in our DFT code, 2 runs (175 atoms): 318 to 517 s each on 8 vCPUs (AMD EPYC 9755, Intel Xeon).", "single points in HSE06, DD-PBE0, HISS, with the search for lower states, in our DFT code, 4 runs (175 atoms): 44 to 63 s each on one H100.", "HSE06 saddle search and single point, in our DFT code, 2 runs (175 atoms): 32 to 45 s each on one H100.", "r²SCAN relaxation and single point, in our DFT code, 2 runs (175 atoms): 363 to 421 s each on 8 vCPUs (AMD EPYC 9755, Intel Xeon).", "HSE06 relaxation and single point, in our DFT code, 2 runs (175 atoms): 26 s each on one H100.", "the whole cell's rough r²SCAN force constants, by finite differences, in our DFT code, 4 runs (175 atoms): 216 to 223 s each on one H100.", "single points in r²SCAN, HSE06, DD-PBE0, HISS, with the search for lower states, in our DFT code, 2 runs (175 atoms): 42 to 43 s each on one H100."]}